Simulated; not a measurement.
{"formula": "Cs3Gd2Cl9", "space_group": "R-3c", "property": "magnetic ordering temperature, exchange couplings and magnons", "method": {"name": "r²SCAN+rVV10 fit to collinear orders' energies, with a classical Monte Carlo", "program": "The DFT code and UppASD 6.0.2", "known_error": "Our tests had too few crystals with such spins to give its error."}, "notes": ["These values belong to the calculated collinear order, which may well not be the real one, and another order would have others.", "The couplings are from the energies of collinear orders, with the relaxed crystal held. 9 runs were made, in cells of up to 56 atoms. The k-meshes have 6 to 27 points.", "The magnons are from linear spin-wave theory without anisotropy.", "The Curie–Weiss temperature is much rougher than an ordering temperature, and can have the wrong sign where couplings compete.", "A coupling's neighbours are the number of such pairs that an atom of its first site has, on average.", "With the same couplings, quantum spins S would have mean-field and Curie–Weiss temperatures (S + 1)/S times as large as these classical ones.", "The model leaves out the spins' dipolar energy, which matters where they order at a few kelvin.", "The remaining notes are on the crystal's structure and ground state.", "The gap of a halide in r²SCAN+rVV10 is typically 25 to 35% too narrow, by our tests.", "r²SCAN+rVV10 can choose the wrong magnetic order, or give one to a crystal that really has none."], "caution": "The crystal's structure or ground state is in some doubt; see the notes after the results.", "values": {"neel_temperature_K": 0.15, "mean_field_temperature_K": 3.1, "curie_weiss_temperature_K": -3.1, "model_keeps_the_order": true, "magnon_bandwidth_meV": 0.083, "fastest_magnon_speed_km_per_s": 0.042, "slowest_magnon_speed_km_per_s": 0.02, "mean_spins_with_what_they_induce_μB": {"Gd": 7.0}, "chief_couplings": [{"pair": "Gd–Gd", "distance_Å": 3.79, "neighbours": 1, "spins": "opposed", "J_meV": -0.79}, {"pair": "Gd–Gd", "distance_Å": 5.26, "neighbours": 1, "spins": "opposed", "J_meV": -0.01}, {"pair": "Gd–Gd", "distance_Å": 7.55, "neighbours": 3, "spins": "opposed", "J_meV": 0.0}]}, "structure": {"cell": {"a": 13.011, "c": 18.102}, "sites": [["Cs", "18e", 0.337, 0, 0.25], ["Gd", "12c", 0, 0, 0.1454], ["Cl", "18e", 0.8445, 0, 0.25], ["Cl", "36f", 0.0074, 0.182, 0.4165]], "relaxed_in": "r²SCAN+rVV10", "starting_structure": "a guess, made by putting other elements into another crystal's structure, and relaxing or resizing it with learned potentials"}, "ground_state": {"method": "r²SCAN+rVV10", "program": "dft", "energy_above_hull_meV_per_atom": 1, "magnetic_order": "antiferromagnetic", "kind_of_order_is_decided_in_this_method": false}, "notes_on_the_results": {"notes": ["They are fitted to E = −Σ J e·e over pairs of unit vectors, so a positive J favours parallel spins. There are 3 couplings, out to 7.6 Å, which take in those of longer bonds. The fit misses the energies by 0.00 meV per spin, where those energies span 0.82 meV per spin.", "All of one atom's couplings add up to: Gd +0.81 meV. In such a sum each counts as positive where it favours this order. In the model, parallel spins lie 0.81 meV per spin above this order, with the structure held.", "In the model this order is stable against every small turn, so no spiral, canting or other order lies lower.", "The remaining notes are on the crystal's structure and ground state.", "The magnetic order is undecided, since the lowest states are too close to rank with confidence.", "The gap depends on the order: in r²SCAN+rVV10 and on the same k-points, another state, with a net moment of 7.0 μB per formula unit, has a gap that is 0.05 eV narrower."]}, "run_times": {"this_property": ["r²SCAN+rVV10 single point, 9 runs (spin-polarised): from 20 s (28 atoms, 3×3×3 k-mesh) to 51 s (56 atoms, 9 k-points) on 16 vCPUs (Intel Xeon), summing to 4.7 min.", "UppASD, classical Heisenberg Monte Carlo temperature scan with the model's ground state and spin waves (4 spins and 10 couplings per cell, supercells of some thousands of spins): 17 s on 16 vCPUs (AMD EPYC).", "Together these used 79 vCPU-minutes."]}}